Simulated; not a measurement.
{"series": "Ordered monolayers: R = 11-hydroxyundecyl; bare Ru(0001); 5.29 molecules per nm²", "what_changes": "the head", "about": "These values are gathered from the members' own records, and the series may have further members that aren't given here. A pair of members is compared in the methods that have both. The methods disagree on it if two put it in opposite orders, each by more than any stated margin, and it's otherwise too close to tell if one is within that margin. Signs are counted likewise. A percentage is null where the mean size is within the margin. Agreement between methods doesn't show that they're right.", "quantities": [{"quantity": "the energy of the equation, per molecule, in eV", "methods_and_checks": ["Plane-wave PAW DFT in VASP 6.6.1, at 0 K with no vibrations. rev-vdW-DF2 relaxed the structures, and r²SCAN+rVV10, optB88-vdW and BEEF-vdW are single points on those. These calculations missed our marks against measured monolayers, as their changes of work function are off by 69 to 87%, mostly too negative, and their energies are unchecked. A second, harder search of 55 random layers found a packing over 0.1 eV lower for 3 of them, by up to 0.3 eV (16%). It moved their changes of work function, which depend strongly on the packing, by about 0.14 eV (12%) on average, and by up to 1.6 eV."], "members": [{"member": "R–COOH → RCOO* + ½ H₂", "rev-vdW-DF2": -2.18, "r²SCAN+rVV10": -2.32, "optB88-vdW": -2.64, "BEEF-vdW": -1.81}, {"member": "R–SH → RS* + ½ H₂", "rev-vdW-DF2": -3.04, "r²SCAN+rVV10": -3.19, "optB88-vdW": -3.29, "BEEF-vdW": -2.6}], "agreement": {"margin": 0.1, "all methods": {"on_each_member's_sign": {"agree": 2, "disagree": 0}, "on_each_pair's_order": {"agree": 1, "disagree": 0}}, "r²SCAN+rVV10 against rev-vdW-DF2": {"on_each_member's_sign": {"agree": 2, "disagree": 0}, "on_each_pair's_order": {"agree": 1, "disagree": 0}, "mean_difference": -0.145, "mean_absolute_difference_as_percent_of_the_mean_size": 5.6, "mean_absolute_difference_in_changes_between_members_as_percent_of_their_mean_size": 1.2}, "optB88-vdW against rev-vdW-DF2": {"on_each_member's_sign": {"agree": 2, "disagree": 0}, "on_each_pair's_order": {"agree": 1, "disagree": 0}, "mean_difference": -0.355, "mean_absolute_difference_as_percent_of_the_mean_size": 13.6, "mean_absolute_difference_in_changes_between_members_as_percent_of_their_mean_size": 24.4}, "BEEF-vdW against rev-vdW-DF2": {"on_each_member's_sign": {"agree": 2, "disagree": 0}, "on_each_pair's_order": {"agree": 1, "disagree": 0}, "mean_difference": 0.405, "mean_absolute_difference_as_percent_of_the_mean_size": 15.5, "mean_absolute_difference_in_changes_between_members_as_percent_of_their_mean_size": 8.1}}}, {"quantity": "the change of work function, in eV", "methods_and_checks": ["Plane-wave PAW DFT in VASP 6.6.1, at 0 K with no vibrations. rev-vdW-DF2 relaxed the structures, and r²SCAN+rVV10, optB88-vdW and BEEF-vdW are single points on those. These calculations missed our marks against measured monolayers, as their changes of work function are off by 69 to 87%, mostly too negative, and their energies are unchecked. A second, harder search of 55 random layers found a packing over 0.1 eV lower for 3 of them, by up to 0.3 eV (16%). It moved their changes of work function, which depend strongly on the packing, by about 0.14 eV (12%) on average, and by up to 1.6 eV."], "members": [{"member": "R–COOH → RCOO* + ½ H₂", "rev-vdW-DF2": -2.26, "r²SCAN+rVV10": -2.27, "optB88-vdW": -2.18, "BEEF-vdW": -2.01}, {"member": "R–SH → RS* + ½ H₂", "rev-vdW-DF2": -1.63, "r²SCAN+rVV10": -1.63, "optB88-vdW": -1.56, "BEEF-vdW": -1.41}], "agreement": {"margin": 0.3, "all methods": {"on_each_member's_sign": {"agree": 2, "disagree": 0}, "on_each_pair's_order": {"agree": 1, "disagree": 0}}, "r²SCAN+rVV10 against rev-vdW-DF2": {"on_each_member's_sign": {"agree": 2, "disagree": 0}, "on_each_pair's_order": {"agree": 1, "disagree": 0}, "mean_difference": -0.005, "mean_absolute_difference_as_percent_of_the_mean_size": 0.3, "mean_absolute_difference_in_changes_between_members_as_percent_of_their_mean_size": 1.6}, "optB88-vdW against rev-vdW-DF2": {"on_each_member's_sign": {"agree": 2, "disagree": 0}, "on_each_pair's_order": {"agree": 1, "disagree": 0}, "mean_difference": 0.075, "mean_absolute_difference_as_percent_of_the_mean_size": 3.9, "mean_absolute_difference_in_changes_between_members_as_percent_of_their_mean_size": 1.6}, "BEEF-vdW against rev-vdW-DF2": {"on_each_member's_sign": {"agree": 2, "disagree": 0}, "on_each_pair's_order": {"agree": 1, "disagree": 0}, "mean_difference": 0.235, "mean_absolute_difference_as_percent_of_the_mean_size": 12.1, "mean_absolute_difference_in_changes_between_members_as_percent_of_their_mean_size": 4.8}}}]}